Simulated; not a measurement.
{"series": "Single impacts of an atom at 25 eV on a rearranged form of bare β-Si₃N₄(0001), along the normal, aimed at a point 0.1 Å from the highest Si atom", "what_changes": "the projectile", "about": "These values are gathered from the members' own records, and the series may have further members that aren't given here. A pair of members is compared in the methods that have both. The methods disagree on it if two put it in opposite orders, each by more than any stated margin, and it's otherwise too close to tell if one is within that margin. Signs are counted likewise. A percentage is null where the mean size is within the margin. Agreement between methods doesn't show that they're right.", "quantities": [{"quantity": "the share of its energy that the projectile takes away, in %", "methods_and_checks": ["Each value is from one trajectory of a neutral atom into a slab at rest, by Born–Oppenheimer dynamics in VASP in the functional that is named. It hasn't been checked against measurements. The periodic cells are small, which can change what leaves and the damage. Such cells were tested against much larger ones with Ar, on a learned potential. Where either cell lost an atom off its top, both lost as many in about 70%. The counts of broken bonds differed by 28% of their mean. Bonds are judged by distance."], "members": [{"member": "H", "note": "In r²SCAN: The H is reflected, and keeps 22.17 eV (88.7% of its energy). Nothing else leaves within 75 fs. No bond is left broken or new. Its own record lists a doubt.", "r²SCAN": 88.7}, {"member": "He", "note": "In r²SCAN: The He is reflected, and keeps 16.30 eV (65.2% of its energy). Nothing else leaves within 137 fs. No bond is left broken or new. Its own record lists a doubt.", "r²SCAN": 65.2}, {"member": "C", "note": "In r²SCAN: The C is reflected as CN, with 1 N from the slab, but lacks 0.76 eV along the normal to get away, and so would fall back and probably bond, which wasn't followed. Nothing else leaves within 424 fs. Once relaxed, atoms of the slab that have moved by over 1 Å: 1 Si (it began 0.7 Å beneath the host's top). The furthest move is 1.49 Å. Bonds between its remaining atoms that are broken: 1 Si–N. New ones: 1 Si–N (1.81 Å). Its own record lists a doubt."}, {"member": "N", "note": "In r²SCAN: The N is reflected, and keeps 3.29 eV (13.2% of its energy). Nothing else leaves within 248 fs. No bond is left broken or new.", "r²SCAN": 13.2}, {"member": "O", "note": "In r²SCAN: The O is reflected, and keeps 2.97 eV (11.9% of its energy). Nothing else leaves within 242 fs. Once relaxed, atoms of the slab that have moved by over 1 Å: 1 N (it began 2.2 Å beneath the host's top). The furthest move is 1.69 Å. Bonds between its remaining atoms that are broken: 3 Si–N. New ones: 2 Si–N, 1 Si–Si and 1 N–N (1.46 to 2.39 Å).", "r²SCAN": 11.9}, {"member": "Ne", "note": "In r²SCAN: The Ne is reflected, and keeps 4.89 eV (19.5% of its energy). Nothing else leaves within 191 fs. No bond is left broken or new.", "r²SCAN": 19.5}, {"member": "Cl", "note": "In r²SCAN: The Cl stays, and once relaxed lies 1.0 Å above the host's top, bonded to 1 Si (2.00 Å). Nothing leaves within 304 fs. Once relaxed, atoms of the slab that have moved by over 1 Å: 1 Si and 1 N (the deepest began 0.7 Å beneath the host's top). The furthest move is 2.80 Å. Bonds between its remaining atoms that are broken: 2 Si–N. New ones: 1 Si–N (1.86 Å).", "r²SCAN": 0.0, "PBEsol": 0.0, "RPBE": 0.0}, {"member": "Ar", "note": "In r²SCAN: The Ar is reflected, and keeps 2.31 eV (9.2% of its energy). Nothing else leaves within 208 fs. No bond is left broken or new.", "r²SCAN": 9.2}, {"member": "Br", "note": "In r²SCAN: The Br stays, and once relaxed lies 1.1 Å above the host's top, bonded to 1 Si (2.15 Å). Nothing leaves within 286 fs. Once relaxed, atoms of the slab that have moved by over 1 Å: 1 Si and 1 N (the deepest began 0.7 Å beneath the host's top). The furthest move is 2.85 Å. Bonds between its remaining atoms that are broken: 2 Si–N. New ones: 1 Si–N (1.85 Å).", "r²SCAN": 0.0}]}, {"quantity": "the projectile's greatest depth beneath the host's highest atom, in Å", "methods_and_checks": ["Each value is from one trajectory of a neutral atom into a slab at rest, by Born–Oppenheimer dynamics in VASP in the functional that is named. It hasn't been checked against measurements."], "members": [{"member": "H", "note": "Its own record lists a doubt.", "r²SCAN": -0.05}, {"member": "He", "note": "Its own record lists a doubt.", "r²SCAN": -0.11}, {"member": "C", "note": "Its own record lists a doubt.", "r²SCAN": -0.38}, {"member": "N", "r²SCAN": -0.41}, {"member": "O", "r²SCAN": -0.39}, {"member": "Ne", "r²SCAN": -0.34}, {"member": "Cl", "r²SCAN": -0.64, "PBEsol": -0.62, "RPBE": -0.6}, {"member": "Ar", "r²SCAN": -0.59}, {"member": "Br", "r²SCAN": 0.24}]}, {"quantity": "the greatest kinetic energy of any of the slab's atoms, in eV", "methods_and_checks": ["Each value is from one trajectory of a neutral atom into a slab at rest, by Born–Oppenheimer dynamics in VASP in the functional that is named. It hasn't been checked against measurements."], "members": [{"member": "H", "note": "Its own record lists a doubt.", "r²SCAN": 2.73}, {"member": "He", "note": "Its own record lists a doubt.", "r²SCAN": 7.61}, {"member": "C", "note": "Its own record lists a doubt.", "r²SCAN": 16.75}, {"member": "N", "r²SCAN": 16.57}, {"member": "O", "r²SCAN": 17.94}, {"member": "Ne", "r²SCAN": 11.04}, {"member": "Cl", "r²SCAN": 13.82, "PBEsol": 14.77, "RPBE": 14.02}, {"member": "Ar", "r²SCAN": 8.73}, {"member": "Br", "r²SCAN": 9.35}]}, {"quantity": "the potential energy at the step with the greatest force on the projectile, in eV", "methods_and_checks": ["Single points in VASP on structures from one r²SCAN trajectory for each member, counted from the slab at rest and the projectile far away. All the methods share those structures, and what an impact leaves is partly chance, so their agreement doesn't make a jump between members a trend. No such energy has been checked against a measurement."], "members": [{"member": "H", "note": "Its own record lists a doubt.", "r²SCAN": 23.92, "r²SCAN+rVV10": 23.91, "PBEsol": 23.82, "RPBE": 24.12, "HSE06": 24.22}, {"member": "He", "note": "Its own record lists a doubt.", "r²SCAN": 21.5, "r²SCAN+rVV10": 21.47, "PBEsol": 21.6, "RPBE": 22.22}, {"member": "C", "note": "Its own record lists a doubt.", "r²SCAN": 17.83, "r²SCAN+rVV10": 17.74, "PBEsol": 16.69, "RPBE": 17.84}, {"member": "N", "r²SCAN": 17.36, "r²SCAN+rVV10": 17.28, "PBEsol": 16.43, "RPBE": 17.5}, {"member": "O", "r²SCAN": 17.17, "r²SCAN+rVV10": 17.1, "PBEsol": 16.48, "RPBE": 17.77}, {"member": "Ne", "r²SCAN": 16.62, "r²SCAN+rVV10": 16.54, "PBEsol": 16.63, "RPBE": 17.75}, {"member": "Cl", "r²SCAN": 13.92, "r²SCAN+rVV10": 13.79, "PBEsol": 13.35, "RPBE": 14.59}, {"member": "Ar", "r²SCAN": 14.46, "r²SCAN+rVV10": 14.31, "PBEsol": 13.96, "RPBE": 15.19}, {"member": "Br", "r²SCAN": 9.64, "r²SCAN+rVV10": 9.48, "PBEsol": 9.11, "RPBE": 10.34}], "agreement": {"margin": 0.2, "all methods": {"on_each_member's_sign": {"agree": 9, "disagree": 0}, "on_each_pair's_order": {"agree": 31, "disagree": 1, "too_close_to_tell": 4}}, "r²SCAN+rVV10 against r²SCAN": {"on_each_member's_sign": {"agree": 9, "disagree": 0}, "on_each_pair's_order": {"agree": 35, "disagree": 0, "too_close_to_tell": 1}, "mean_difference": -0.0889, "mean_absolute_difference_as_percent_of_the_mean_size": 0.5, "mean_absolute_difference_in_changes_between_members_as_percent_of_their_mean_size": 1.2}, "PBEsol against r²SCAN": {"on_each_member's_sign": {"agree": 9, "disagree": 0}, "on_each_pair's_order": {"agree": 32, "disagree": 0, "too_close_to_tell": 4}, "mean_difference": -0.483, "mean_absolute_difference_as_percent_of_the_mean_size": 3.0, "mean_absolute_difference_in_changes_between_members_as_percent_of_their_mean_size": 10.3}, "RPBE against r²SCAN": {"on_each_member's_sign": {"agree": 9, "disagree": 0}, "on_each_pair's_order": {"agree": 31, "disagree": 1, "too_close_to_tell": 4}, "mean_difference": 0.544, "mean_absolute_difference_as_percent_of_the_mean_size": 3.2, "mean_absolute_difference_in_changes_between_members_as_percent_of_their_mean_size": 8.5}}}, {"quantity": "the lasting energy of the relaxed slab and of all that left it, in eV", "methods_and_checks": ["Single points in VASP on structures from one r²SCAN trajectory for each member, counted from the slab at rest and the projectile far away. All the methods share those structures, and what an impact leaves is partly chance, so their agreement doesn't make a jump between members a trend. No such energy has been checked against a measurement. The periodic cells are small, which can change what leaves and the damage. Such cells were tested against much larger ones with Ar, on a learned potential. Where either cell lost an atom off its top, both lost as many in about 70%. The counts of broken bonds differed by 28% of their mean. Bonds are judged by distance."], "members": [{"member": "H", "note": "No bond is left broken or new. Its own record lists a doubt."}, {"member": "He", "note": "No bond is left broken or new. Its own record lists a doubt."}, {"member": "C", "note": "It's left out, since something that couldn't get away along the normal was taken out. Its own record lists a doubt."}, {"member": "N", "note": "No bond is left broken or new."}, {"member": "O", "r²SCAN": 3.57, "r²SCAN+rVV10": 3.57, "PBEsol": 3.12, "RPBE": 3.25}, {"member": "Ne", "note": "No bond is left broken or new."}, {"member": "Cl", "r²SCAN": -1.12, "r²SCAN+rVV10": -1.18, "PBEsol": -0.79, "RPBE": -0.7}, {"member": "Ar", "note": "No bond is left broken or new."}, {"member": "Br", "r²SCAN": -0.53, "r²SCAN+rVV10": -0.61, "PBEsol": -0.21, "RPBE": -0.05}], "agreement": {"margin": 0.3, "all methods": {"on_each_member's_sign": {"agree": 2, "disagree": 0, "too_close_to_tell": 1}, "on_each_pair's_order": {"agree": 3, "disagree": 0}}, "r²SCAN+rVV10 against r²SCAN": {"on_each_member's_sign": {"agree": 3, "disagree": 0}, "on_each_pair's_order": {"agree": 3, "disagree": 0}, "mean_difference": -0.0467, "mean_absolute_difference_as_percent_of_the_mean_size": 2.7, "mean_absolute_difference_in_changes_between_members_as_percent_of_their_mean_size": 1.7}, "PBEsol against r²SCAN": {"on_each_member's_sign": {"agree": 2, "disagree": 0, "too_close_to_tell": 1}, "on_each_pair's_order": {"agree": 3, "disagree": 0}, "mean_difference": 0.0667, "mean_absolute_difference_as_percent_of_the_mean_size": 21.1, "mean_absolute_difference_in_changes_between_members_as_percent_of_their_mean_size": 16.6}, "RPBE against r²SCAN": {"on_each_member's_sign": {"agree": 2, "disagree": 0, "too_close_to_tell": 1}, "on_each_pair's_order": {"agree": 3, "disagree": 0}, "mean_difference": 0.193, "mean_absolute_difference_as_percent_of_the_mean_size": 23.4, "mean_absolute_difference_in_changes_between_members_as_percent_of_their_mean_size": 17.1}}}]}